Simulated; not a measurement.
{"material": "Pnma MoO₃(100) on P6₃mc CdSe(11-20)", "family": "junctions of semiconductors and insulators", "design": {"substrate": "CdSe", "film": "MoO3", "fit": 1}, "method": "One abrupt interface between two stoichiometric slabs in vacuum, at 0 K, with the film strained to the substrate. Indices are on the axes of each space group's standard setting. Each crystal was relaxed beforehand in r²SCAN+rVV10 in VASP. The learned potential PET-MAD ranked its faces and endings, and with D3 chose the arrangement, and but for magnetic metals and some other magnets set the film's thinning and inner displacements and each slab's far face, which DFT holds as they are. r²SCAN+rVV10 in our DFT code (PAW, 480 eV, dipole correction) relaxed up to 6 Å on each side of the interface, and the same atoms of each slab alone, for up to three pairs of endings. The values are those of the pair with the highest work of separation less the cost of its two cuts, which is the potential's less what the bare slabs gain in DFT. Band edges are those of the unstrained bulk crystals in HSE06, plus any spin–orbit shift from r²SCAN in VASP, lined up by the atoms' potentials in each slab's middle, and followed to the interface along any field there.", "check_against_measurements": {"summary": "The valence offsets were compared with published measurements on 103 pairs, whatever face was measured, and the conduction offsets on 40, many of them derived from measured gaps. They were 0.91 and 0.93 eV off (root mean square). Half of the valence offsets were within 0.38 eV, but 19 missed by over 1 eV, and the worst by 3.9 eV. Sorted afterwards, those with a face that is said to be made neutral by a partly filled plane, or with a warning of a field, did no better than predicting no change, and those with a gap of over 6 eV were about 1.2 eV off. The work and the dipole are unchecked. About a fifth of the library was added after this comparison: most of its magnets, ordered alloys and semimetals, every crystal of over 24 atoms, and those with Pr, Nd or a noble gas.", "properties": {"valence offset": {"bar": "missed, with a mean error in a change of 0.92 eV, against a bar of 0.35 and 1.76 for predicting no change", "least_change_taken_as_resolved": "0.95 eV"}, "conduction offset": {"bar": "missed, with a mean error in a change of 0.70 eV, against a bar of 0.35 and 1.42 for predicting no change", "least_change_taken_as_resolved": "0.95 eV"}}}, "warnings": ["Nothing tests how far the two crystals would react in time, or whether this interface could be grown. Other faces, endings or oxygen contents can give very different values."], "caution": "Some of these results are doubtful; see the notes after them.", "substrate": {"formula": "CdSe", "space_group": "P6_3mc", "lattice_lengths_A": [4.328, 4.328, 7.049], "face": "(11-20)", "cells_in_the_ending": 1, "outer_planes_before_relaxing": "Cd₂Se₂, Cd₂Se₂ at 2.2 Å", "on_the_relaxed_bare_face": "each element's outermost atom lies at a depth of 0.0 Å for Se and 0.7 Å for Cd", "hse06_gap_eV": 1.46, "r2scan_rvv10_gap_without_spin_orbit_coupling_eV": 1.08, "spin_orbit_coupling_included": true, "bare_ionisation_energy_eV": 6.15, "bare_electron_affinity_eV": 4.69}, "film": {"formula": "MoO3", "space_group": "Pnma", "lattice_lengths_A": [13.616, 3.687, 3.901], "face": "(100)", "cells_in_the_ending": 1, "outer_planes_before_relaxing": "O, MoO at 1.8 Å, O at 2.2 Å", "on_the_relaxed_bare_face": "each element's outermost atom lies at a depth of 0.0 Å for O and 1.6 Å for Mo", "note": "The lattice lengths are the unstrained crystal's, and the bare levels the strained film's.", "hse06_gap_eV": 3.2, "r2scan_rvv10_gap_without_spin_orbit_coupling_eV": 2.25, "spin_orbit_coupling_included": true, "bare_ionisation_energy_eV": 9.56, "bare_electron_affinity_eV": 6.35}, "fit": "4 cells of MoO₃(100) on 1 of CdSe(11-20), with [010] along [0001], in 52.8 Å² and 140 atoms; the film is strained by −3.9% and −4.4% in the plane and +5.5% along its normal", "values": {"valence_offset_eV": -2.51, "conduction_offset_eV": -0.76, "work_of_separation_J_per_m2": 0.22, "shortest_distance_across_A": 2.82, "interface_dipole_eV": 0.9, "alignment": "staggered (type II), with the lower conduction edge in MoO₃ and the higher valence edge in CdSe"}, "standard_errors": {}, "definitions": {"valence_offset_eV": "The film's valence edge less the substrate's.", "conduction_offset_eV": "The film's conduction edge less the substrate's.", "work_of_separation_J_per_m2": "The energy to part the interface into two relaxed slabs, with the film still strained.", "shortest_distance_across_A": "The shortest distance between an atom of the substrate and one of the film.", "interface_dipole_eV": "How far joining raises the film's levels against the substrate's, from where a common vacuum level puts them."}, "search": ["the learned potential PET-MAD, with D3's dispersion, relaxed 32 placings, and has a work of separation of 0.33 J/m² for this one", "CdSe ends, before relaxing and in one cell of its face, in Cd₂Se₂, Cd₂Se₂ at 2.2 Å", "MoO₃ ends, before relaxing and in one cell of its face, in O, MoO at 1.8 Å, O at 2.2 Å"], "other_endings": [], "bonding": "shortest distance across 2.82 Å (O–Cd, the film's atom first); contacts within 1.17 times their covalent radii and 0.7 Å of both atoms' shortest: none", "structure": {"cell_A": [[7.049, 0.0, 0.0], [0.0, 7.497, 0.0], [0.0, 0.0, 60.48]], "symbols": "Cd Cd Se Se Cd Cd Se Se Cd Cd Se Se Cd Cd Se Se Cd Cd Se Se Cd Cd Se Se Cd Cd Se Se Cd Cd Se Se Cd Cd Se Se Cd Cd Se Se Cd Cd Se Se O Mo O O O O Mo O O Mo O O O O Mo O O Mo O O O O Mo O O Mo O O O O Mo O O Mo O O O O Mo O O Mo O O O O Mo O O Mo O O O O Mo O O Mo O O O O Mo O O Mo O O O O Mo O O Mo O O O O Mo O O Mo O O O O Mo O O Mo O O O O Mo O", "substrate_atoms": 44, "positions_from_the_learned_potential_A": [[6.67, 4.56, 8.34], [3.14, 2.93, 8.34], [4.26, 5.13, 7.64], [0.74, 2.36, 7.64], [7.03, 1.24, 9.89], [3.5, 6.25, 9.88], [4.35, 1.27, 9.98], [0.82, 6.22, 9.98], [7.02, 4.98, 12.16], [3.49, 2.51, 12.16], [4.36, 5.01, 12.09], [0.84, 2.48, 12.09], [7.05, 1.25, 14.28], [3.52, 6.25, 14.28], [4.39, 1.25, 14.28], [0.87, 6.25, 14.28], [7.05, 5.0, 16.44], [3.52, 2.5, 16.44], [4.39, 5.0, 16.44], [0.87, 2.5, 16.44], [7.05, 1.25, 18.61], [3.52, 6.25, 18.61], [4.39, 1.25, 18.61], [0.87, 6.25, 18.61], [7.05, 5.0, 20.77], [3.52, 2.5, 20.77], [4.39, 5.0, 20.77], [0.87, 2.5, 20.77], [7.05, 1.25, 22.94], [3.52, 6.25, 22.94], [4.39, 1.25, 22.94], [0.87, 6.25, 22.94], [0.01, 4.98, 25.11], [3.54, 2.52, 25.11], [4.4, 5.03, 25.09], [0.88, 2.47, 25.08], [0.04, 1.19, 27.29], [3.56, 6.31, 27.3], [4.41, 1.33, 27.28], [0.89, 6.17, 27.28], [6.77, 4.53, 29.07], [3.26, 2.97, 29.08], [4.36, 5.24, 29.51], [0.84, 2.26, 29.49], [1.57, 3.53, 52.84], [1.56, 3.45, 51.17], [1.56, 1.7, 50.86], [6.85, 3.68, 50.53], [1.56, 7.35, 48.52], [6.85, 1.83, 48.19], [6.85, 0.1, 47.88], [6.84, 0.02, 46.21], [1.55, 1.9, 45.52], [1.55, 1.98, 43.85], [1.55, 7.45, 43.55], [6.84, 1.72, 43.22], [1.56, 1.78, 41.32], [6.85, 3.55, 41.0], [6.85, 1.53, 40.7], [6.85, 1.61, 39.02], [1.58, 3.47, 38.34], [1.6, 3.38, 36.68], [1.84, 1.64, 36.4], [6.87, 3.35, 36.02], [1.58, 7.49, 34.03], [6.66, 1.78, 33.35], [6.86, 0.02, 33.38], [6.92, 7.12, 31.75], [1.57, 7.28, 52.84], [1.56, 7.19, 51.17], [1.56, 5.45, 50.86], [6.85, 7.42, 50.53], [1.56, 3.61, 48.52], [6.85, 5.58, 48.19], [6.85, 3.84, 47.88], [6.84, 3.76, 46.21], [1.55, 5.64, 45.52], [1.55, 5.72, 43.85], [1.55, 3.7, 43.55], [6.84, 5.47, 43.22], [1.56, 5.53, 41.32], [6.85, 7.3, 41.0], [6.85, 5.27, 40.7], [6.85, 5.36, 39.02], [1.58, 7.22, 38.34], [1.56, 7.13, 36.68], [1.35, 5.4, 36.38], [6.87, 0.09, 36.03], [1.58, 3.34, 33.99], [0.02, 5.52, 33.97], [6.87, 3.87, 33.44], [6.85, 4.08, 31.77], [5.09, 3.53, 52.84], [5.09, 3.45, 51.17], [5.09, 1.7, 50.86], [3.33, 3.68, 50.53], [5.09, 7.35, 48.52], [3.32, 1.83, 48.19], [3.32, 0.1, 47.88], [3.32, 0.02, 46.21], [5.07, 1.9, 45.52], [5.08, 1.98, 43.85], [5.08, 7.45, 43.55], [3.31, 1.72, 43.22], [5.09, 1.78, 41.32], [3.33, 3.55, 41.0], [3.33, 1.53, 40.7], [3.33, 1.61, 39.02], [5.1, 3.47, 38.34], [5.08, 3.38, 36.68], [4.87, 1.65, 36.38], [3.34, 3.84, 36.03], [5.12, 7.09, 33.99], [3.55, 1.75, 33.95], [3.37, 0.08, 33.42], [3.38, 0.25, 31.75], [5.09, 7.28, 52.84], [5.09, 7.19, 51.17], [5.09, 5.45, 50.86], [3.33, 7.42, 50.53], [5.09, 3.61, 48.52], [3.32, 5.58, 48.19], [3.32, 3.84, 47.88], [3.32, 3.76, 46.21], [5.07, 5.64, 45.52], [5.08, 5.72, 43.85], [5.08, 3.7, 43.55], [3.31, 5.47, 43.22], [5.09, 5.53, 41.32], [3.33, 7.3, 41.0], [3.33, 5.27, 40.7], [3.33, 5.36, 39.02], [5.1, 7.22, 38.34], [5.13, 7.12, 36.68], [5.36, 5.39, 36.4], [3.35, 7.1, 36.01], [5.09, 3.75, 34.03], [3.14, 5.49, 33.34], [3.32, 3.73, 33.39], [3.38, 3.3, 31.76]], "relaxed_positions_A": [[6.67, 4.56, 8.34], [3.14, 2.93, 8.34], [4.26, 5.13, 7.64], [0.74, 2.36, 7.64], [7.03, 1.24, 9.89], [3.5, 6.25, 9.88], [4.35, 1.27, 9.98], [0.82, 6.22, 9.98], [7.02, 4.98, 12.16], [3.49, 2.51, 12.16], [4.36, 5.01, 12.09], [0.84, 2.48, 12.09], [7.05, 1.25, 14.28], [3.52, 6.25, 14.28], [4.39, 1.25, 14.28], [0.87, 6.25, 14.28], [7.05, 5.0, 16.44], [3.52, 2.5, 16.44], [4.39, 5.0, 16.44], [0.87, 2.5, 16.44], [7.05, 1.25, 18.61], [3.52, 6.25, 18.61], [4.39, 1.25, 18.61], [0.87, 6.25, 18.61], [7.05, 5.0, 20.77], [3.52, 2.5, 20.77], [4.39, 5.0, 20.77], [0.87, 2.5, 20.77], [7.05, 1.25, 22.94], [3.52, 6.25, 22.94], [4.39, 1.25, 22.94], [0.87, 6.25, 22.94], [0.02, 4.97, 25.09], [3.55, 2.52, 25.09], [4.41, 5.03, 25.1], [0.89, 2.46, 25.11], [0.07, 1.18, 27.3], [3.59, 6.29, 27.31], [4.44, 1.31, 27.27], [0.92, 6.16, 27.27], [6.82, 4.5, 28.98], [3.3, 2.96, 28.99], [4.41, 5.21, 29.54], [0.89, 2.25, 29.53], [1.53, 3.54, 52.75], [1.53, 3.46, 51.09], [1.53, 1.71, 50.78], [6.81, 3.69, 50.44], [1.53, 7.36, 48.43], [6.81, 1.84, 48.11], [6.81, 0.11, 47.79], [6.81, 0.03, 46.12], [1.51, 1.91, 45.43], [1.52, 1.99, 43.76], [1.52, 7.46, 43.46], [6.8, 1.73, 43.13], [1.53, 1.79, 41.24], [6.82, 3.56, 40.92], [6.82, 1.54, 40.61], [6.82, 1.62, 38.94], [1.54, 3.48, 38.25], [1.57, 3.37, 36.59], [1.85, 1.64, 36.34], [6.84, 3.32, 35.94], [1.53, 7.51, 34.04], [6.6, 1.78, 33.36], [6.82, 0.02, 33.37], [6.88, 7.13, 31.75], [1.53, 7.29, 52.75], [1.53, 7.2, 51.09], [1.53, 5.46, 50.78], [6.81, 7.43, 50.44], [1.53, 3.62, 48.43], [6.81, 5.59, 48.11], [6.81, 3.85, 47.79], [6.81, 3.77, 46.12], [1.51, 5.65, 45.43], [1.52, 5.73, 43.76], [1.52, 3.71, 43.46], [6.8, 5.48, 43.13], [1.53, 5.54, 41.24], [6.82, 7.31, 40.92], [6.82, 5.28, 40.61], [6.82, 5.37, 38.94], [1.54, 7.23, 38.25], [1.52, 7.13, 36.59], [1.28, 5.4, 36.32], [6.83, 0.14, 35.97], [1.54, 3.34, 34.03], [-0.01, 5.52, 33.96], [6.83, 3.85, 33.46], [6.8, 4.04, 31.8], [5.05, 3.54, 52.75], [5.05, 3.46, 51.09], [5.05, 1.71, 50.78], [3.29, 3.69, 50.44], [5.05, 7.36, 48.43], [3.29, 1.84, 48.11], [3.29, 0.11, 47.79], [3.28, 0.03, 46.12], [5.04, 1.91, 45.43], [5.04, 1.99, 43.76], [5.04, 7.46, 43.46], [3.28, 1.73, 43.13], [5.05, 1.79, 41.24], [3.29, 3.56, 40.92], [3.29, 1.54, 40.61], [3.29, 1.62, 38.94], [5.07, 3.48, 38.25], [5.04, 3.38, 36.59], [4.81, 1.65, 36.31], [3.3, 3.89, 35.97], [5.08, 7.08, 34.0], [3.51, 1.75, 33.94], [3.33, 0.08, 33.41], [3.33, 0.25, 31.75], [5.05, 7.29, 52.75], [5.05, 7.2, 51.09], [5.05, 5.46, 50.78], [3.29, 7.43, 50.44], [5.05, 3.62, 48.43], [3.29, 5.59, 48.11], [3.29, 3.85, 47.79], [3.28, 3.77, 46.12], [5.04, 5.65, 45.43], [5.04, 5.73, 43.76], [5.04, 3.71, 43.46], [3.28, 5.48, 43.13], [5.05, 5.54, 41.24], [3.29, 7.31, 40.92], [3.29, 5.28, 40.61], [3.29, 5.37, 38.94], [5.07, 7.23, 38.25], [5.1, 7.12, 36.59], [5.38, 5.39, 36.34], [3.32, 7.06, 35.94], [5.04, 3.76, 34.08], [3.08, 5.51, 33.35], [3.27, 3.75, 33.4], [3.32, 3.32, 31.79]], "largest_force_eV_per_A": 0.129}, "notes_on_the_results": {"warnings": ["The joined cell has next to no gap in r²SCAN, so the offsets depend on how the states there are filled."]}, "run_times": ["structure search with the learned potential PET-MAD and D3 (140 atoms): 352 s on 16 vCPUs (AMD EPYC).", "r²SCAN+rVV10 potentials and edges of a bulk crystal in our DFT code, 2 runs (4 to 16 atoms): 6 s each on 16 vCPUs (AMD EPYC).", "HSE06 band edges of a bulk crystal in our DFT code, 2 runs (4 to 16 atoms): 13 to 26 s each on 16 vCPUs (Intel Xeon).", "r²SCAN+rVV10 relaxation of a slab in our DFT code, 3 runs (44 to 140 atoms): 48 to 556 s each on 16 vCPUs (AMD EPYC).", "r²SCAN+rVV10 single point of a slab in our DFT code, 3 runs (44 to 140 atoms): 49 to 225 s each on 16 vCPUs (AMD EPYC, Intel Xeon)."]}